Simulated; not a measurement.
{"material": "Pbcn Mo₂C(101) on Fm-3m HfO₂(111)", "family": "metals on semiconductors and insulators", "design": {"substrate": "HfO2 Fm-3m", "film": "Mo2C", "fit": 1}, "method": "One abrupt interface between two stoichiometric slabs in vacuum, at 0 K, with the film strained to the substrate. Indices are on the axes of each space group's standard setting. Each crystal was relaxed beforehand in r²SCAN+rVV10 in VASP. The learned potential PET-MAD ranked its faces and endings, and with D3 chose the arrangement, and but for magnetic metals and some other magnets set the film's thinning and inner displacements and each slab's far face, which DFT holds as they are. r²SCAN+rVV10 in our DFT code (PAW, 480 eV, dipole correction) relaxed up to 6 Å on each side of the interface, and the same atoms of each slab alone, for up to three pairs of endings. The values are those of the pair with the highest work of separation less the cost of its two cuts, which is the potential's less what the bare slabs gain in DFT. Band edges are those of the unstrained bulk crystals in HSE06, plus any spin–orbit shift from r²SCAN in VASP, lined up by the atoms' potentials in each slab's middle, and followed to the interface along any field there.", "check_against_measurements": {"summary": "The barriers were compared with published measurements on 249 pairs, whatever face was measured and with a pair's two barriers related by its measured gap, and were 0.45 eV off for electrons and 0.53 for holes (root mean square), with the largest misses on wide gaps. Their differences between two substrates under one metal beat predicting none, though for electrons only narrowly without the gaps of over 5 eV, but those between two metals on one substrate didn't: they were 0.44 eV off against 0.38, though 70% of those measured at 0.2 eV or more had the right sign. The works were compared with those of 62 pairs, mostly from liquid drops on ceramics or glass and then raised by 28% (the median by which the solid metals' calculated surface energies exceed their liquids' measured surface tensions), and were 0.76 J/m² too high on average, most of all on nitrides, SiC and diamond, and their differences were worse than predicting none (1.04 against 0.54 J/m²). The dipole is unchecked. Where two metals' barriers were calculated to differ by 0.65 eV or more, the measured difference was typically a third of that, so a ranking of metals is the calculation's, and may not hold in real contacts. The 25 electron barriers that were calculated at 0.6 eV or less, with 1.5 eV or more for holes, were 0.5 eV too low on average. About a fifth of the library was added after this comparison: most of its magnets, ordered alloys and semimetals, every crystal of over 24 atoms, and those with Pr, Nd or a noble gas. Eleven electron barriers with those metals, seven of them Cr's, were then 0.77 eV off, or 0.43 without Cr on BN, which was 2.2 eV too low. Three more were stopped unfinished.", "properties": {"electron barrier": {"bar": "missed, with an error in a change of substrate of 0.63 eV, against a bar of 0.40 and 1.31 for predicting no change", "least_change_taken_as_resolved": "0.65 eV"}, "hole barrier": {"bar": "missed, with an error in a change of substrate of 0.80 eV, against a bar of 0.40 and 1.71 for predicting no change", "least_change_taken_as_resolved": "0.8 eV"}}, "failed": {"a barrier's change between two metals on one substrate": "an error of 0.44 eV, against a bar of 0.40 and 0.38 for predicting no change", "work of separation": "an error in a change of 1.04 J/m², against a bar of 0.45 and 0.54 for predicting no change"}}, "known_limit": "Against measurements of liquid metals on crystals with a gap, this method's works of separation did worse than predicting no change. They are those of ideal, clean faces, and can be many times the measured ones, above all on diamond, SiC and nitrides. Our DFT code often warns that a k-mesh, which is shifted off Γ, lacks the crystal's symmetry. For 107 bulk crystals with that warning, the HSE06 gaps were within 0.1 eV of VASP's. Its effect on the slabs is untested.", "warnings": ["Nothing tests how far the two crystals would react in time, or whether this interface could be grown. Other faces, endings or oxygen contents can give very different values."], "substrate": {"formula": "HfO2", "space_group": "Fm-3m", "lattice_lengths_A": [5.038, 5.038, 5.038], "face": "(111)", "cells_in_the_ending": 1, "outer_planes_before_relaxing": "O, Hf at 0.7 Å, O at 1.5 Å, O at 2.9 Å", "on_the_relaxed_bare_face": "each element's outermost atom lies at a depth of 0.0 Å for O and 0.8 Å for Hf", "hse06_gap_eV": 5.43, "r2scan_rvv10_gap_without_spin_orbit_coupling_eV": 4.29, "spin_orbit_coupling_included": true, "bare_ionisation_energy_eV": 7.87, "bare_electron_affinity_eV": 2.43}, "film": {"formula": "Mo2C", "space_group": "Pbcn", "lattice_lengths_A": [4.721, 6.046, 5.207], "face": "(101)", "cells_in_the_ending": 1, "outer_planes_before_relaxing": "Mo₂C₂, Mo₂ at 0.6 Å, Mo₂C₂ at 1.9 Å, Mo₂ at 2.3 Å", "on_the_relaxed_bare_face": "each element's outermost atom lies at a depth of 0.0 Å for C and 0.2 Å for Mo", "note": "The lattice lengths are the unstrained crystal's, and the bare levels the strained film's.", "bare_work_function_eV": 4.31}, "fit": "1 cell of Mo₂C(101) on 4 of HfO₂(111), with [010] along [1-21], in 44.0 Å² and 126 atoms; the film is strained by +2.1% and +1.4% in the plane and −1.3% along its normal", "values": {"electron_barrier_eV": 2.04, "hole_barrier_eV": 3.39, "work_of_separation_J_per_m2": 1.69, "shortest_distance_across_A": 2.13, "interface_dipole_eV": -0.17}, "standard_errors": {"work_of_separation_J_per_m2": 0.04, "electron_barrier_eV": 0.36, "hole_barrier_eV": 0.36, "interface_dipole_eV": 0.22, "shortest_distance_across_A": 0.01}, "definitions": {"electron_barrier_eV": "The substrate's conduction edge less the Fermi level.", "hole_barrier_eV": "The Fermi level less the substrate's valence edge.", "work_of_separation_J_per_m2": "The energy to part the interface into two relaxed slabs, with the film still strained.", "shortest_distance_across_A": "The shortest distance between an atom of the substrate and one of the film.", "interface_dipole_eV": "How far joining raises the film's levels against the substrate's, from where a common vacuum level puts them.", "standard_errors": "Rough allowances for tied endings, a field in a slab, charge in r²SCAN's bands or a semimetal's gap on the k-mesh. They aren't statistical, and leave out the method's own error."}, "search": ["the learned potential PET-MAD, with D3's dispersion, relaxed 48 placings of 3 pairs of endings, and has a work of separation of 1.98 J/m² for this one", "HfO₂ ends, before relaxing and in one cell of its face, in O, Hf at 0.7 Å, O at 1.5 Å, O at 2.9 Å", "Mo₂C ends, before relaxing and in one cell of its face, in Mo₂C₂, Mo₂ at 0.6 Å, Mo₂C₂ at 1.9 Å, Mo₂ at 2.3 Å"], "other_endings": ["in the same DFT with Mo₂C ending in Mo, Mo₂C₂ at 1.3 Å, Mo₂ at 1.7 Å, Mo₂C₂ at 3.1 Å (the cut goes through a plane of Mo₂C₂, and leaves it partly filled, with Mo), which ranks 0.03 J/m² behind: electron barrier 1.33 eV, hole barrier 4.10 eV, dipole +0.27 eV and work of separation 1.76 J/m², with a bare work function of 4.03 eV for Mo₂C and Mo–O nearest across (its joined cell's furthest atom, of O, moved 0.75 Å)", "in the same DFT with Mo₂C ending in MoC₂, Mo₂ at 0.5 Å, Mo₂C₂ at 1.9 Å, Mo₂ at 2.3 Å (the cut goes through a plane of Mo₂C₂, and leaves it partly filled, with MoC₂), which ranks 0.27 J/m² behind: electron barrier 1.99 eV, hole barrier 3.44 eV, dipole +0.04 eV and work of separation 1.53 J/m², with a bare work function of 4.46 eV for Mo₂C and Mo–O nearest across (its joined cell's furthest atom, of Hf, moved 0.48 Å)", "another pair of endings ties with the first, in this ranking or in the potential's alone, so its values could have come first"], "bonding": "shortest distance across 2.13 Å (Mo–O, the film's atom first); contacts within 1.17 times their covalent radii and 0.7 Å of both atoms' shortest: Mo–O 11.4 per nm² at 2.13–2.26 Å, C–Hf 4.5 per nm² at 2.57–2.87 Å", "structure": {"cell_A": [[0.0, 6.17, 0.0], [-7.125, 0.0, 0.0], [0.0, 0.0, 44.8]], "symbols": "O Hf O O Hf O O Hf O O Hf O O Hf O O Hf O O Hf O O Hf O O Hf O O Hf O O Hf O O Hf O O Hf O O Hf O O Hf O O Hf O O Hf O O Hf O O Hf O O Hf O O Hf O O Hf O O Hf O O Hf O O Hf O O Hf O O Hf O O Hf O Mo Mo C C Mo Mo Mo Mo C C Mo Mo Mo Mo C C Mo Mo Mo Mo C C Mo Mo Mo Mo C C Mo Mo Mo Mo C C Mo Mo Mo Mo C C Mo Mo", "substrate_atoms": 84, "positions_from_the_learned_potential_A": [[-3.56, 2.06, 6.64], [-3.57, 6.16, 7.44], [-1.78, 1.03, 8.17], [-3.56, 6.17, 9.57], [-1.79, 1.03, 10.31], [-3.56, 2.06, 11.04], [-1.78, 1.03, 12.51], [-3.56, 2.06, 13.24], [-3.56, 0.0, 13.96], [-3.56, 2.06, 15.42], [-3.56, 0.0, 16.14], [-1.78, 1.03, 16.87], [-3.56, 0.0, 18.33], [-1.78, 1.03, 19.05], [-3.56, 2.06, 19.78], [-1.76, 1.11, 21.29], [-3.54, 2.08, 21.94], [-3.54, 6.16, 22.67], [-3.44, 1.91, 24.4], [-3.71, 6.09, 24.82], [-1.23, 1.33, 25.99], [-5.34, 5.14, 6.64], [-5.35, 3.08, 7.44], [-3.56, 4.11, 8.17], [-5.34, 3.08, 9.57], [-3.57, 4.11, 10.31], [-5.34, 5.14, 11.04], [-3.56, 4.11, 12.51], [-5.34, 5.14, 13.24], [-5.34, 3.09, 13.96], [-5.34, 5.14, 15.42], [-5.34, 3.09, 16.14], [-3.56, 4.11, 16.87], [-5.34, 3.09, 18.33], [-3.56, 4.11, 19.05], [-5.34, 5.14, 19.78], [-3.58, 4.1, 21.21], [-5.34, 5.11, 21.93], [-5.19, 3.09, 22.83], [-5.37, 5.23, 24.08], [-5.35, 3.0, 24.95], [-3.69, 4.1, 25.62], [-7.12, 2.06, 6.64], [-0.0, 6.16, 7.44], [-5.34, 1.03, 8.17], [-7.12, 6.17, 9.57], [-5.35, 1.03, 10.31], [-0.0, 2.06, 11.04], [-5.34, 1.03, 12.51], [0.0, 2.06, 13.24], [-0.0, 0.0, 13.96], [0.0, 2.06, 15.42], [-0.0, 0.0, 16.14], [-5.34, 1.03, 16.87], [-0.0, 0.0, 18.33], [-5.34, 1.03, 19.05], [0.0, 2.06, 19.78], [-5.36, 1.05, 21.3], [-7.11, 2.05, 21.93], [-0.07, 6.1, 22.65], [-7.11, 2.06, 24.03], [-0.04, 0.03, 24.73], [-5.45, 0.98, 25.74], [-1.78, 5.14, 6.64], [-1.78, 3.08, 7.44], [-7.12, 4.11, 8.17], [-1.78, 3.08, 9.57], [-0.01, 4.11, 10.31], [-1.78, 5.14, 11.04], [-0.0, 4.11, 12.51], [-1.78, 5.14, 13.24], [-1.78, 3.09, 13.96], [-1.78, 5.14, 15.42], [-1.78, 3.09, 16.14], [-0.0, 4.11, 16.87], [-1.78, 3.09, 18.33], [0.0, 4.11, 19.05], [-1.78, 5.14, 19.78], [-7.11, 4.04, 21.29], [-1.81, 5.13, 21.93], [-1.9, 3.23, 22.87], [-1.86, 5.31, 24.37], [-1.79, 3.14, 25.02], [-7.05, 4.15, 25.5], [-1.71, 1.27, 38.04], [-1.49, 4.35, 37.92], [-3.0, 2.88, 38.16], [-6.58, 4.34, 37.87], [-4.53, 4.19, 37.51], [-4.3, 1.37, 37.39], [-6.63, 2.7, 36.52], [-6.66, 5.83, 36.41], [-1.01, 1.21, 36.19], [-4.57, 5.82, 36.2], [-2.46, 5.78, 35.96], [-2.49, 2.79, 35.9], [-4.75, 1.23, 34.76], [-4.71, 4.29, 34.72], [-6.21, 2.76, 34.48], [-2.62, 4.32, 34.43], [-0.51, 4.33, 34.19], [-0.52, 1.23, 34.17], [-2.77, 2.75, 33.04], [-2.77, 5.83, 33.0], [-4.23, 1.23, 32.74], [-0.67, 5.83, 32.74], [-5.7, 5.85, 32.48], [-5.7, 2.75, 32.44], [-0.82, 1.24, 31.33], [-0.82, 4.34, 31.24], [-2.29, 2.77, 31.01], [-5.83, 4.33, 31.05], [-3.74, 4.35, 30.8], [-3.72, 1.21, 30.71], [-5.99, 2.79, 29.61], [-5.98, 5.83, 29.53], [-0.36, 1.21, 29.31], [-3.89, 5.78, 29.24], [-1.77, 5.78, 29.1], [-1.88, 2.7, 29.0], [-4.16, 1.28, 27.97], [-3.9, 4.28, 27.8], [-5.47, 2.87, 27.52], [-1.9, 4.3, 27.55], [-7.05, 4.31, 27.59], [-6.86, 1.34, 27.42]], "relaxed_positions_A": [[-3.56, 2.06, 6.64], [-3.57, 6.16, 7.44], [-1.78, 1.03, 8.17], [-3.56, 6.17, 9.57], [-1.79, 1.03, 10.31], [-3.56, 2.06, 11.04], [-1.78, 1.03, 12.51], [-3.56, 2.06, 13.24], [-3.56, 0.0, 13.96], [-3.56, 2.06, 15.42], [-3.56, 0.0, 16.14], [-1.78, 1.03, 16.87], [-3.56, 0.0, 18.33], [-1.78, 1.03, 19.05], [-3.56, 2.06, 19.78], [-1.74, 1.16, 21.29], [-3.58, 2.06, 22.01], [-3.56, 6.15, 22.44], [-3.55, 1.87, 24.27], [-3.68, 6.16, 25.18], [-1.37, 1.37, 25.8], [-5.34, 5.14, 6.64], [-5.35, 3.08, 7.44], [-3.56, 4.11, 8.17], [-5.34, 3.08, 9.57], [-3.57, 4.11, 10.31], [-5.34, 5.14, 11.04], [-3.56, 4.11, 12.51], [-5.34, 5.14, 13.24], [-5.34, 3.09, 13.96], [-5.34, 5.14, 15.42], [-5.34, 3.09, 16.14], [-3.56, 4.11, 16.87], [-5.34, 3.09, 18.33], [-3.56, 4.11, 19.05], [-5.34, 5.14, 19.78], [-3.55, 4.03, 21.18], [-5.32, 5.16, 22.0], [-5.19, 3.27, 22.88], [-5.29, 5.48, 24.17], [-5.41, 2.99, 24.97], [-3.72, 4.06, 25.6], [-7.12, 2.06, 6.64], [-0.0, 6.16, 7.44], [-5.34, 1.03, 8.17], [-7.12, 6.17, 9.57], [-5.35, 1.03, 10.31], [-0.0, 2.06, 11.04], [-5.34, 1.03, 12.51], [0.0, 2.06, 13.24], [0.0, 0.0, 13.96], [0.0, 2.06, 15.42], [0.0, 0.0, 16.14], [-5.34, 1.03, 16.87], [0.0, 0.0, 18.33], [-5.34, 1.03, 19.05], [0.0, 2.06, 19.78], [-5.4, 1.15, 21.32], [-7.14, 2.1, 21.94], [-0.07, 5.99, 22.64], [-6.93, 1.93, 23.98], [-0.08, 0.01, 24.74], [-5.44, 1.1, 25.92], [-1.78, 5.14, 6.64], [-1.78, 3.08, 7.44], [-7.12, 4.11, 8.17], [-1.78, 3.08, 9.57], [-0.01, 4.11, 10.31], [-1.78, 5.14, 11.04], [0.0, 4.11, 12.51], [-1.78, 5.14, 13.24], [-1.78, 3.09, 13.96], [-1.78, 5.14, 15.42], [-1.78, 3.09, 16.14], [0.0, 4.11, 16.87], [-1.78, 3.09, 18.33], [0.0, 4.11, 19.05], [-1.78, 5.14, 19.78], [-7.12, 4.02, 21.22], [-1.85, 5.15, 21.95], [-1.83, 3.22, 22.91], [-1.95, 5.39, 24.31], [-1.92, 3.18, 24.99], [-7.16, 4.11, 25.36], [-1.95, 1.38, 38.03], [-1.73, 4.46, 37.91], [-3.23, 2.99, 38.15], [-6.82, 4.45, 37.85], [-4.76, 4.3, 37.5], [-4.53, 1.48, 37.38], [-6.87, 2.81, 36.51], [-6.9, 5.94, 36.39], [-1.25, 1.32, 36.18], [-4.81, 5.93, 36.19], [-2.7, 5.89, 35.95], [-2.72, 2.9, 35.89], [-4.99, 1.34, 34.74], [-4.95, 4.4, 34.71], [-6.44, 2.87, 34.47], [-2.86, 4.43, 34.42], [-0.75, 4.44, 34.18], [-0.75, 1.34, 34.15], [-3.01, 2.86, 33.02], [-3.01, 5.94, 32.98], [-4.47, 1.34, 32.73], [-0.91, 5.94, 32.73], [-5.93, 5.96, 32.46], [-5.94, 2.86, 32.43], [-1.04, 1.37, 31.31], [-1.06, 4.42, 31.28], [-2.53, 2.86, 30.95], [-6.07, 4.44, 31.03], [-3.97, 4.44, 30.74], [-3.99, 1.33, 30.7], [-6.22, 2.89, 29.58], [-6.22, 5.89, 29.51], [-0.54, 1.31, 29.31], [-4.13, 5.89, 29.22], [-2.02, 5.95, 29.0], [-2.1, 2.76, 28.92], [-4.38, 1.33, 27.89], [-4.12, 4.37, 27.8], [-5.7, 2.99, 27.53], [-2.09, 4.44, 27.56], [-7.25, 4.42, 27.51], [-7.09, 1.42, 27.4]], "largest_force_eV_per_A": 0.078}, "run_times": ["structure search with the learned potential PET-MAD and D3 (126 atoms): 671 s on 16 vCPUs (AMD EPYC).", "r²SCAN+rVV10 potentials and edges of a bulk crystal in our DFT code (3 atoms): 7 s on 16 vCPUs (Intel Xeon).", "HSE06 band edges of a bulk crystal in our DFT code (3 atoms): 8 s on 16 vCPUs (Intel Xeon).", "r²SCAN+rVV10 relaxation of a slab in our DFT code, 7 runs (42 to 126 atoms): 63 to 1,633 s each on 16 vCPUs (AMD EPYC, Intel Xeon).", "r²SCAN+rVV10 single point of a slab in our DFT code, 7 runs (42 to 126 atoms): 56 to 663 s each on 16 vCPUs (AMD EPYC, Intel Xeon)."]}